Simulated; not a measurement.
{"material": "I4mm Pb₂ZrTiO₆(110) [perovskite (100)] on P3₁21 Te(10-10)", "family": "junctions of semiconductors and insulators", "design": {"substrate": "Te", "film": "Pb2ZrTiO6", "fit": 1}, "method": "One abrupt interface between two stoichiometric slabs in vacuum, at 0 K, with the film strained to the substrate. Indices are on the axes of each space group's standard setting. Each crystal was relaxed beforehand in r²SCAN+rVV10 in VASP. The learned potential PET-MAD ranked its faces and endings, and with D3 chose the arrangement, and but for magnetic metals and some other magnets set the film's thinning and inner displacements and each slab's far face, which DFT holds as they are. r²SCAN+rVV10 in our DFT code (PAW, 480 eV, dipole correction) relaxed up to 6 Å on each side of the interface, and the same atoms of each slab alone, for up to three pairs of endings. The values are those of the pair with the highest work of separation less the cost of its two cuts, which is the potential's less what the bare slabs gain in DFT. Band edges are those of the unstrained bulk crystals in HSE06, plus any spin–orbit shift, lined up by the atoms' potentials in each slab's middle, and followed to the interface along any field there. The spin–orbit shifts of Te and Pb₂ZrTiO₆ are HSE06's own, on that build. They're how far the whole zone's edges move, against the mean potential, when the coupling is turned on.", "check_against_measurements": {"summary": "The valence offsets were compared with published measurements on 103 pairs, whatever face was measured, and the conduction offsets on 40, many of them derived from measured gaps. They were 0.91 and 0.93 eV off (root mean square). Half of the valence offsets were within 0.38 eV, but 19 missed by over 1 eV, and the worst by 3.9 eV. Sorted afterwards, those with a face that is said to be made neutral by a partly filled plane, or with a warning of a field, did no better than predicting no change, and those with a gap of over 6 eV were about 1.2 eV off. The work and the dipole are unchecked. About a fifth of the library was added after this comparison: most of its magnets, ordered alloys and semimetals, every crystal of over 24 atoms, and those with Pr, Nd or a noble gas.", "properties": {"valence offset": {"bar": "missed, with a mean error in a change of 0.92 eV, against a bar of 0.35 and 1.76 for predicting no change", "least_change_taken_as_resolved": "0.95 eV"}, "conduction offset": {"bar": "missed, with a mean error in a change of 0.70 eV, against a bar of 0.35 and 1.42 for predicting no change", "least_change_taken_as_resolved": "0.95 eV"}}}, "known_limit": "Our DFT code often warns that a k-mesh, which is shifted off Γ, lacks the crystal's symmetry. For 107 bulk crystals with that warning, the HSE06 gaps were within 0.1 eV of VASP's. Its effect on the slabs is untested.", "warnings": ["Pb₂ZrTiO₆ is a small ordered cell, which stands for a crystal whose mixed atoms are usually disordered. Its gap and band edges may differ from a random one's by a few tenths of an eV.", "Nothing tests how far the two crystals would react in time, or whether this interface could be grown. Other faces, endings or oxygen contents can give very different values."], "caution": "Some of these results are doubtful; see the notes after them.", "substrate": {"formula": "Te", "space_group": "P3_121", "lattice_lengths_A": [4.467, 4.467, 5.95], "face": "(10-10)", "cells_in_the_ending": 1, "outer_planes_before_relaxing": "Te, Te at 1.0 Å, Te at 2.1 Å", "hse06_gap_eV": 0.36, "r2scan_rvv10_gap_without_spin_orbit_coupling_eV": 0.34, "spin_orbit_coupling_included": true, "bare_ionisation_energy_eV": 4.66, "bare_electron_affinity_eV": 4.31}, "film": {"formula": "Pb2ZrTiO6", "space_group": "I4mm", "lattice_lengths_A": [5.683, 5.683, 8.287], "face": "(110)", "cells_in_the_ending": 1, "outer_planes_before_relaxing": "ZrTiO₄, Pb₂O₂ at 2.0 Å", "on_the_relaxed_bare_face": "each element's outermost atom lies at a depth of 0.0 Å for O, 0.3 Å for Zr, 0.4 Å for Ti and 1.7 Å for Pb", "note": "The lattice lengths are the unstrained crystal's, and the bare levels the strained film's.", "hse06_gap_eV": 3.11, "r2scan_rvv10_gap_without_spin_orbit_coupling_eV": 2.58, "spin_orbit_coupling_included": true, "bare_ionisation_energy_eV": 5.96, "bare_electron_affinity_eV": 2.85}, "fit": "3 cells of Pb₂ZrTiO₆(110) on 4 of Te(10-10), with [1-11] along [0001], in 106.3 Å² and 222 atoms; the film is strained by +4.8% and +1.6% in the plane and −1.9% along its normal", "values": {"valence_offset_eV": -1.33, "conduction_offset_eV": 1.43, "work_of_separation_J_per_m2": 0.45, "shortest_distance_across_A": 2.45, "interface_dipole_eV": -0.03, "alignment": "straddling (type I), with the lower conduction edge in Te and the higher valence edge in Te"}, "standard_errors": {}, "definitions": {"valence_offset_eV": "The film's valence edge less the substrate's.", "conduction_offset_eV": "The film's conduction edge less the substrate's.", "work_of_separation_J_per_m2": "The energy to part the interface into two relaxed slabs, with the film still strained.", "shortest_distance_across_A": "The shortest distance between an atom of the substrate and one of the film.", "interface_dipole_eV": "How far joining raises the film's levels against the substrate's, from where a common vacuum level puts them."}, "search": ["the learned potential PET-MAD, with D3's dispersion, relaxed 64 placings of 2 pairs of endings, and has a work of separation of 0.51 J/m² for this one", "Te ends, before relaxing and in one cell of its face, in Te, Te at 1.0 Å, Te at 2.1 Å", "Pb₂ZrTiO₆ ends, before relaxing and in one cell of its face, in ZrTiO₄, Pb₂O₂ at 2.0 Å", "Pb₂ZrTiO₆'s indices are on its ordered cell's axes, and its (110) is the (100) face of its parent perovskite"], "other_endings": ["in the same DFT with Pb₂ZrTiO₆ ending in Pb₂O₂, ZrTiO₄ at 2.1 Å, which ranks 0.14 J/m² behind: valence offset −1.35 eV, conduction offset +1.40 eV, dipole −0.35 eV and work of separation 0.33 J/m², with a bare ionisation energy of 5.67 eV for Pb₂ZrTiO₆ and O–Te nearest across (its joined cell's furthest atom, of Pb, moved 0.47 Å; less sure, for a slab that may have changed form)"], "bonding": "shortest distance across 2.45 Å (O–Te, the film's atom first); contacts within 1.17 times their covalent radii and 0.7 Å of both atoms' shortest: Ti–Te 2.8 per nm² at 2.91–3.05 Å, Zr–Te 1.9 per nm² at 3.43–3.55 Å", "structure": {"cell_A": [[0.0, 5.95, 0.0], [-17.866, 0.0, 0.0], [0.0, 0.0, 56.0]], "symbols": "Te Te Te Te Te Te Te Te Te Te Te Te Te Te Te Te Te Te Te Te Te Te Te Te Te Te Te Te Te Te Te Te Te Te Te Te Te Te Te Te Te Te Te Te Te Te Te Te Te Te Te Te Te Te Te Te Te Te Te Te Te Te Te Te Te Te Te Te Te Te Te Te O Pb Pb O Zr Ti O O O O O Pb Pb O Zr Ti O O O O O Pb Pb O Zr Ti O O O O O Pb Pb O Zr Ti O O O O O Pb Pb O Zr Ti O O O O O Pb Pb O Zr Ti O O O O O Pb Pb O Zr Ti O O O O O Pb Pb O Zr Ti O O O O O Pb Pb O Zr Ti O O O O O Pb Pb O Zr Ti O O O O O Pb Pb O Zr Ti O O O O O Pb Pb O Zr Ti O O O O O Pb Pb O Zr Ti O O O O O Pb Pb O Zr Ti O O O O O Pb Pb O Zr Ti O O O O", "substrate_atoms": 72, "positions_from_the_learned_potential_A": [[-10.65, 5.84, 7.15], [-12.33, 1.9, 8.06], [-10.58, 3.88, 9.17], [-12.83, 5.94, 11.07], [-10.12, 1.98, 12.08], [-12.81, 3.97, 13.11], [-10.57, 0.0, 14.93], [-12.35, 1.98, 15.95], [-10.57, 3.97, 16.98], [-12.81, 0.0, 18.79], [-10.12, 1.98, 19.82], [-12.81, 3.97, 20.85], [-10.57, 0.0, 22.66], [-12.35, 1.98, 23.69], [-10.6, 3.98, 24.71], [-12.78, 0.09, 26.62], [-9.81, 1.86, 27.77], [-12.39, 3.96, 28.39], [-6.18, 5.84, 7.15], [-7.86, 1.9, 8.06], [-6.12, 3.88, 9.17], [-8.36, 5.94, 11.07], [-5.65, 1.98, 12.08], [-8.34, 3.97, 13.11], [-6.11, 0.0, 14.93], [-7.88, 1.98, 15.95], [-6.11, 3.97, 16.98], [-8.34, 0.0, 18.79], [-5.65, 1.98, 19.82], [-8.34, 3.97, 20.85], [-6.11, 0.0, 22.66], [-7.88, 1.98, 23.69], [-6.07, 3.95, 24.69], [-8.17, 5.9, 26.45], [-5.73, 2.08, 27.68], [-8.26, 4.06, 28.55], [-1.72, 5.84, 7.15], [-3.4, 1.9, 8.06], [-1.65, 3.88, 9.17], [-3.89, 5.94, 11.07], [-1.18, 1.98, 12.08], [-3.87, 3.97, 13.11], [-1.64, 0.0, 14.93], [-3.42, 1.98, 15.95], [-1.64, 3.97, 16.98], [-3.87, 0.0, 18.79], [-1.18, 1.98, 19.82], [-3.87, 3.97, 20.85], [-1.64, 0.0, 22.66], [-3.42, 1.98, 23.69], [-1.69, 3.97, 24.69], [-3.94, 0.11, 26.7], [-1.47, 2.1, 27.87], [-4.22, 4.19, 28.83], [-15.12, 5.84, 7.15], [-16.8, 1.9, 8.06], [-15.05, 3.88, 9.17], [-17.29, 5.94, 11.07], [-14.58, 1.98, 12.08], [-17.27, 3.97, 13.11], [-15.04, 0.0, 14.93], [-16.82, 1.98, 15.95], [-15.04, 3.97, 16.98], [-17.27, 0.0, 18.79], [-14.58, 1.98, 19.82], [-17.27, 3.97, 20.85], [-15.04, 0.0, 22.66], [-16.82, 1.98, 23.69], [-15.14, 4.01, 24.73], [-17.52, 0.2, 26.79], [-14.41, 2.04, 27.93], [-17.32, 4.01, 28.55], [-14.46, 1.97, 48.85], [-0.31, 1.96, 48.75], [-15.29, 4.34, 48.72], [-17.59, 4.26, 48.74], [-14.86, 1.49, 46.92], [-0.04, 4.64, 46.92], [-15.95, 3.23, 46.84], [-1.32, 5.95, 46.95], [-1.03, 2.97, 46.78], [-16.24, 0.03, 46.99], [-17.49, 4.54, 44.98], [-15.15, 4.48, 44.95], [-0.25, 1.73, 44.79], [-14.55, 1.63, 44.84], [-17.85, 4.66, 42.95], [-14.95, 1.65, 42.95], [-1.22, 0.22, 42.95], [-16.12, 3.01, 42.95], [-16.08, 0.11, 42.95], [-1.22, 3.01, 42.95], [-14.55, 1.56, 41.05], [-0.25, 1.78, 41.06], [-15.14, 4.75, 40.88], [-17.53, 4.53, 40.9], [-14.87, 1.69, 39.0], [-0.06, 4.62, 39.0], [-16.11, 3.19, 39.0], [-1.23, 0.04, 39.0], [-1.19, 3.08, 39.01], [-16.11, 0.03, 39.0], [-17.53, 4.53, 37.11], [-15.14, 4.75, 37.12], [-0.25, 1.77, 36.94], [-14.55, 1.56, 36.96], [-0.0, 4.71, 35.09], [-14.98, 1.58, 35.08], [-1.26, 0.25, 35.08], [-16.12, 3.0, 35.04], [-16.14, 0.14, 35.18], [-1.21, 3.04, 35.08], [-14.62, 1.5, 33.15], [-0.17, 1.88, 33.15], [-15.07, 4.41, 32.78], [-17.53, 4.57, 33.07], [-14.9, 1.47, 31.17], [-0.08, 4.74, 31.27], [-16.15, 2.99, 31.24], [-1.25, 0.13, 31.2], [-1.25, 3.24, 31.3], [-16.22, 5.9, 31.12], [-2.55, 1.97, 48.85], [-6.27, 1.96, 48.75], [-3.38, 4.34, 48.72], [-5.68, 4.26, 48.74], [-2.95, 1.49, 46.92], [-5.99, 4.64, 46.92], [-4.04, 3.23, 46.84], [-7.27, 5.95, 46.95], [-6.99, 2.97, 46.78], [-4.33, 0.03, 46.99], [-5.58, 4.54, 44.98], [-3.23, 4.48, 44.95], [-6.21, 1.73, 44.79], [-2.64, 1.63, 44.84], [-5.94, 4.66, 42.95], [-3.04, 1.65, 42.95], [-7.18, 0.22, 42.95], [-4.21, 3.01, 42.95], [-4.17, 0.11, 42.95], [-7.17, 3.01, 42.95], [-2.64, 1.56, 41.05], [-6.21, 1.78, 41.06], [-3.23, 4.75, 40.88], [-5.62, 4.53, 40.9], [-2.96, 1.69, 39.0], [-6.02, 4.62, 39.0], [-4.2, 3.19, 39.0], [-7.19, 0.04, 39.0], [-7.15, 3.08, 39.01], [-4.2, 0.03, 39.0], [-5.62, 4.53, 37.11], [-3.23, 4.75, 37.12], [-6.21, 1.77, 36.94], [-2.64, 1.56, 36.96], [-5.95, 4.67, 35.07], [-3.06, 1.65, 35.08], [-7.24, 0.22, 35.12], [-4.19, 3.07, 35.06], [-4.21, 0.19, 35.15], [-7.13, 3.03, 35.0], [-2.68, 1.6, 33.15], [-6.18, 1.74, 32.97], [-3.15, 4.7, 32.84], [-5.63, 4.77, 33.03], [-2.88, 1.68, 31.2], [-5.99, 4.69, 31.24], [-4.24, 3.18, 31.26], [-7.19, 0.11, 30.99], [-7.1, 3.25, 31.27], [-4.18, 0.14, 31.14], [-8.51, 1.97, 48.85], [-12.22, 1.96, 48.75], [-9.33, 4.34, 48.72], [-11.63, 4.26, 48.74], [-8.91, 1.49, 46.92], [-11.95, 4.64, 46.92], [-9.99, 3.23, 46.84], [-13.23, 5.95, 46.95], [-12.94, 2.97, 46.78], [-10.29, 0.03, 46.99], [-11.54, 4.54, 44.98], [-9.19, 4.48, 44.95], [-12.16, 1.73, 44.79], [-8.6, 1.63, 44.84], [-11.89, 4.66, 42.95], [-8.99, 1.65, 42.95], [-13.13, 0.22, 42.95], [-10.16, 3.01, 42.95], [-10.13, 0.11, 42.95], [-13.13, 3.01, 42.95], [-8.6, 1.56, 41.05], [-12.16, 1.78, 41.06], [-9.18, 4.75, 40.88], [-11.57, 4.53, 40.9], [-8.91, 1.69, 39.0], [-11.97, 4.62, 39.0], [-10.16, 3.19, 39.0], [-13.14, 0.04, 39.0], [-13.1, 3.08, 39.01], [-10.15, 0.03, 39.0], [-11.58, 4.53, 37.11], [-9.18, 4.75, 37.12], [-12.16, 1.77, 36.94], [-8.6, 1.56, 36.96], [-11.91, 4.65, 35.08], [-8.97, 1.5, 35.05], [-13.17, 0.2, 35.1], [-10.1, 2.97, 34.97], [-10.16, 0.11, 35.15], [-13.11, 2.99, 35.07], [-8.63, 1.48, 33.07], [-12.16, 1.72, 33.14], [-9.13, 4.14, 32.88], [-11.59, 4.49, 33.07], [-9.08, 1.27, 31.11], [-12.03, 4.58, 31.29], [-10.21, 2.89, 31.23], [-13.22, 5.91, 31.24], [-13.17, 3.06, 31.33], [-10.36, 5.77, 31.07]], "relaxed_positions_A": [[-10.65, 5.84, 7.15], [-12.33, 1.9, 8.06], [-10.58, 3.88, 9.17], [-12.83, 5.94, 11.07], [-10.12, 1.98, 12.08], [-12.81, 3.97, 13.11], [-10.57, 0.0, 14.93], [-12.35, 1.98, 15.95], [-10.57, 3.97, 16.98], [-12.81, 0.0, 18.79], [-10.12, 1.98, 19.82], [-12.81, 3.97, 20.85], [-10.57, 0.0, 22.66], [-12.35, 1.98, 23.69], [-10.57, 3.98, 24.69], [-12.78, -0.01, 26.55], [-9.84, 1.9, 27.71], [-12.53, 3.9, 28.38], [-6.18, 5.84, 7.15], [-7.86, 1.9, 8.06], [-6.12, 3.88, 9.17], [-8.36, 5.94, 11.07], [-5.65, 1.98, 12.08], [-8.34, 3.97, 13.11], [-6.11, 0.0, 14.93], [-7.88, 1.98, 15.95], [-6.11, 3.97, 16.98], [-8.34, 0.0, 18.79], [-5.65, 1.98, 19.82], [-8.34, 3.97, 20.85], [-6.11, 0.0, 22.66], [-7.88, 1.98, 23.69], [-6.07, 3.95, 24.71], [-8.18, 5.88, 26.47], [-5.65, 2.04, 27.7], [-8.28, 4.04, 28.57], [-1.72, 5.84, 7.15], [-3.4, 1.9, 8.06], [-1.65, 3.88, 9.17], [-3.89, 5.94, 11.07], [-1.18, 1.98, 12.08], [-3.87, 3.97, 13.11], [-1.64, 0.0, 14.93], [-3.42, 1.98, 15.95], [-1.64, 3.97, 16.98], [-3.87, 0.0, 18.79], [-1.18, 1.98, 19.82], [-3.87, 3.97, 20.85], [-1.64, 0.0, 22.66], [-3.42, 1.98, 23.69], [-1.69, 3.97, 24.7], [-3.88, 0.05, 26.71], [-1.35, 1.98, 27.76], [-4.13, 4.11, 28.9], [-15.12, 5.84, 7.15], [-16.8, 1.9, 8.06], [-15.05, 3.88, 9.17], [-17.29, 5.94, 11.07], [-14.58, 1.98, 12.08], [-17.27, 3.97, 13.11], [-15.04, 0.0, 14.93], [-16.82, 1.98, 15.95], [-15.04, 3.97, 16.98], [-17.27, 0.0, 18.79], [-14.58, 1.98, 19.82], [-17.27, 3.97, 20.85], [-15.04, 0.0, 22.66], [-16.82, 1.98, 23.69], [-15.1, 3.99, 24.71], [-17.41, 0.08, 26.69], [-14.48, 1.95, 27.79], [-17.24, 3.94, 28.54], [-14.5, 1.95, 48.84], [-0.35, 1.94, 48.74], [-15.33, 4.32, 48.71], [-17.63, 4.24, 48.72], [-14.9, 1.47, 46.9], [-0.07, 4.62, 46.9], [-15.99, 3.2, 46.82], [-1.36, 5.92, 46.93], [-1.07, 2.95, 46.77], [-16.28, 0.0, 46.98], [-17.53, 4.52, 44.97], [-15.18, 4.46, 44.94], [-0.29, 1.71, 44.78], [-14.59, 1.61, 44.83], [-17.88, 4.64, 42.93], [-14.99, 1.63, 42.93], [-1.26, 0.19, 42.93], [-16.16, 2.99, 42.93], [-16.12, 0.09, 42.94], [-1.26, 2.98, 42.93], [-14.59, 1.54, 41.04], [-0.29, 1.75, 41.05], [-15.18, 4.73, 40.87], [-17.57, 4.51, 40.89], [-14.91, 1.67, 38.99], [-0.1, 4.6, 38.99], [-16.15, 3.17, 38.99], [-1.27, 0.02, 38.99], [-1.23, 3.06, 38.99], [-16.14, 0.01, 38.99], [-17.57, 4.51, 37.09], [-15.18, 4.73, 37.11], [-0.29, 1.75, 36.92], [-14.59, 1.53, 36.94], [-0.03, 4.68, 35.08], [-15.0, 1.57, 35.06], [-1.29, 0.24, 35.02], [-16.17, 2.97, 35.04], [-16.17, 0.12, 35.14], [-1.25, 3.02, 35.05], [-14.67, 1.52, 33.12], [-0.21, 1.82, 33.18], [-15.11, 4.4, 32.74], [-17.57, 4.52, 33.04], [-14.94, 1.45, 31.16], [-0.11, 4.69, 31.26], [-16.17, 2.99, 31.16], [-1.28, 0.11, 31.18], [-1.28, 3.21, 31.23], [-16.24, 5.88, 31.08], [-2.59, 1.95, 48.84], [-6.3, 1.94, 48.74], [-3.41, 4.32, 48.71], [-5.71, 4.24, 48.72], [-2.99, 1.47, 46.9], [-6.03, 4.62, 46.9], [-4.08, 3.2, 46.82], [-7.31, 5.92, 46.93], [-7.03, 2.95, 46.77], [-4.37, 0.0, 46.98], [-5.62, 4.52, 44.97], [-3.27, 4.46, 44.94], [-6.24, 1.71, 44.78], [-2.68, 1.61, 44.83], [-5.97, 4.64, 42.93], [-3.07, 1.63, 42.93], [-7.22, 0.19, 42.93], [-4.24, 2.99, 42.93], [-4.21, 0.09, 42.94], [-7.21, 2.98, 42.93], [-2.68, 1.54, 41.04], [-6.24, 1.75, 41.05], [-3.26, 4.73, 40.87], [-5.66, 4.51, 40.89], [-3.0, 1.67, 38.99], [-6.05, 4.6, 38.99], [-4.24, 3.17, 38.99], [-7.22, 0.02, 38.99], [-7.19, 3.06, 38.99], [-4.23, 0.01, 38.99], [-5.66, 4.51, 37.09], [-3.26, 4.73, 37.11], [-6.24, 1.75, 36.92], [-2.68, 1.53, 36.94], [-5.98, 4.65, 35.07], [-3.09, 1.63, 35.07], [-7.25, 0.22, 35.07], [-4.23, 3.05, 35.04], [-4.24, 0.16, 35.11], [-7.18, 3.01, 34.97], [-2.73, 1.61, 33.12], [-6.23, 1.69, 33.03], [-3.18, 4.63, 32.84], [-5.65, 4.72, 33.01], [-2.9, 1.61, 31.18], [-6.02, 4.65, 31.23], [-4.26, 3.16, 31.16], [-7.23, 0.07, 30.98], [-7.14, 3.22, 31.26], [-4.19, 0.09, 31.11], [-8.54, 1.95, 48.84], [-12.26, 1.94, 48.74], [-9.37, 4.32, 48.71], [-11.67, 4.24, 48.72], [-8.94, 1.47, 46.9], [-11.98, 4.62, 46.9], [-10.03, 3.2, 46.82], [-13.27, 5.92, 46.93], [-12.98, 2.95, 46.77], [-10.32, 0.0, 46.98], [-11.58, 4.52, 44.97], [-9.23, 4.46, 44.94], [-12.2, 1.71, 44.78], [-8.63, 1.61, 44.83], [-11.93, 4.64, 42.93], [-9.03, 1.63, 42.93], [-13.17, 0.19, 42.93], [-10.2, 2.99, 42.93], [-10.16, 0.09, 42.94], [-13.17, 2.98, 42.93], [-8.64, 1.54, 41.04], [-12.2, 1.75, 41.05], [-9.22, 4.73, 40.87], [-11.61, 4.51, 40.89], [-8.95, 1.67, 38.99], [-12.01, 4.6, 38.99], [-10.19, 3.17, 38.99], [-13.18, 0.02, 38.99], [-13.14, 3.06, 38.99], [-10.19, 0.01, 38.99], [-11.61, 4.51, 37.09], [-9.22, 4.73, 37.11], [-12.2, 1.75, 36.92], [-8.63, 1.53, 36.94], [-11.96, 4.64, 35.08], [-9.01, 1.49, 35.05], [-13.21, 0.18, 35.06], [-10.14, 2.94, 34.96], [-10.2, 0.08, 35.14], [-13.17, 2.98, 35.05], [-8.66, 1.47, 33.07], [-12.21, 1.71, 33.12], [-9.16, 4.12, 32.87], [-11.62, 4.46, 33.05], [-9.09, 1.24, 31.12], [-12.04, 4.57, 31.29], [-10.21, 2.88, 31.19], [-13.24, 5.9, 31.23], [-13.19, 3.05, 31.28], [-10.4, 5.75, 31.03]], "largest_force_eV_per_A": 0.034}, "notes_on_the_results": {"warnings": ["In the slab of Pb₂ZrTiO₆, the elements' potentials have shifted from the bulk's by amounts that differ by 0.31 eV, and their mean places its edges.", "In the joined cell, through much of the slab of Pb₂ZrTiO₆, some distances between neighbours have changed by about 0.3 Å beyond any strain, so it may no longer have the structure that is named.", "The comparison with measurements had no search of the whole zone, and took every spin–orbit shift from r²SCAN, so it doesn't test how the edges of Te and Pb₂ZrTiO₆ are found here."]}, "run_times": ["structure search with the learned potential PET-MAD and D3 (222 atoms): 704 s on 16 vCPUs (Intel Xeon).", "r²SCAN+rVV10 potentials and edges of a bulk crystal in our DFT code, 2 runs (3 to 10 atoms): 4 to 7 s each on 16 vCPUs (AMD EPYC).", "HSE06 band edges of a bulk crystal in our DFT code, 2 runs (3 to 10 atoms): 7 to 39 s each on 16 vCPUs (AMD EPYC, Intel Xeon).", "r²SCAN+rVV10 relaxation of a slab in our DFT code, 5 runs (72 to 222 atoms): 231 to 3,651 s each on 16 vCPUs (AMD EPYC).", "r²SCAN+rVV10 single point of a slab in our DFT code, 5 runs (72 to 222 atoms): 89 to 903 s each on 16 vCPUs (AMD EPYC).", "HSE06 band edges of Te, at listed points and over the zone, in our DFT code (3 atoms): 18 s on 16 vCPUs (AMD EPYC).", "HSE06 band edges of Te over the zone, without and with spin–orbit coupling, each started from r²SCAN, in our DFT code (3 atoms): 130 s on 16 vCPUs (Intel Xeon).", "HSE06 band edges of Pb₂ZrTiO₆, at listed points and over the zone, in our DFT code (10 atoms): 21 s on 16 vCPUs (AMD EPYC).", "HSE06 band edges of Pb₂ZrTiO₆ over the zone, without and with spin–orbit coupling, each started from r²SCAN, in our DFT code (10 atoms): 351 s on 16 vCPUs (Intel Xeon)."]}